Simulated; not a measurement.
{"material": "amorphous Al₄₃Si₃₉Y₁₈ oxide", "family": "silicate, aluminate and oxynitride glasses", "design": {"Al": 43, "Mg": 0, "Sr": 0, "La": 0, "Y": 18, "Sc": 0, "Ta": 0, "Ti": 0, "nitrogen": 0}, "nominal_atomic_percent": {"Al": 15.96, "Si": 14.47, "Y": 6.68, "O": 62.89}, "method": "One small cell of this glass, which a learned potential quenched from the melt. r²SCAN in the DFT code relaxed the atoms without spin, in a cell whose volume the potential had set, and HSE06 was run on the result. A gap lies between a cell's highest filled and lowest empty levels at Γ, so tail and defect states count. The formation energy is from the elements' crystals and O₂ and N₂ molecules, with no correction. The quench is many orders of magnitude faster than any real melt's, and the glass has no hydrogen or pores, so a deposited film may be denser or lighter. This composition may crystallise or unmix when it is really melted.", "check_against_measurements": "None of these values has been checked against measurements.", "atoms_in_the_cell": {"Al": 13, "O": 49, "Si": 11, "Y": 5}, "shows_crystalline_order": false, "formation_energy_ev_per_atom": -3.133, "r2scan_gap_ev": 4.848, "hse06_gap_ev": 5.968, "relaxation": {"converged": true, "steps": 8, "energy_change_ev": -0.079, "largest_force_left_ev_per_angstrom": 0.028}, "structure_from_the_learned_potential": {"cubic_cell_side_angstrom": 10.071, "positions_angstrom": {"Al": [[1.11, 4.041, 4.857], [3.821, 2.516, 4.496], [2.24, 3.863, 0.413], [1.746, 3.182, 7.887], [1.522, 0.572, 9.777], [5.492, 2.338, 7.163], [9.404, 7.053, 1.029], [8.495, 5.505, 4.192], [2.958, 6.186, 8.541], [5.84, 0.241, 5.405], [7.884, 1.176, 7.802], [6.483, 0.013, 2.24], [5.76, 0.967, 9.503]], "O": [[6.022, 6.037, 1.324], [4.451, 1.408, 5.857], [8.334, 4.007, 5.373], [2.272, 1.891, 6.793], [4.568, 6.121, 9.315], [0.678, 4.033, 6.658], [3.303, 6.627, 6.912], [6.16, 6.247, 6.389], [1.197, 8.222, 6.168], [9.257, 2.145, 7.22], [8.907, 9.687, 7.536], [7.595, 7.477, 7.848], [2.8, 1.492, 3.536], [2.848, 3.977, 4.868], [1.905, 2.335, 9.533], [8.854, 2.823, 0.691], [3.587, 9.29, 6.361], [2.324, 9.511, 0.756], [8.515, 4.215, 2.793], [4.473, 1.073, 8.259], [5.521, 0.799, 1.064], [3.719, 4.515, 1.11], [0.71, 9.939, 4.193], [8.475, 6.949, 2.563], [3.554, 7.179, 1.464], [9.806, 0.585, 9.874], [8.422, 4.592, 7.936], [5.318, 3.383, 4.152], [2.95, 7.298, 4.503], [0.475, 2.417, 4.438], [6.987, 9.902, 8.903], [8.525, 7.026, 5.296], [6.633, 2.295, 8.643], [6.484, 8.786, 5.801], [1.967, 7.245, 9.458], [6.879, 1.424, 6.304], [9.059, 5.461, 0.457], [2.014, 10.058, 8.16], [6.151, 0.72, 3.795], [2.273, 4.596, 8.792], [0.63, 1.37, 1.997], [0.276, 5.456, 4.269], [6.597, 5.925, 3.836], [6.321, 8.387, 2.437], [5.064, 3.992, 7.056], [0.939, 4.135, 1.525], [8.795, 8.208, 10.006], [0.898, 7.52, 1.758], [8.119, 0.773, 2.108]], "Si": [[9.104, 3.744, 6.808], [2.221, 7.921, 0.825], [6.797, 6.878, 2.53], [4.446, 5.941, 0.882], [9.393, 4.201, 1.383], [2.781, 7.881, 6.008], [3.269, 0.601, 7.242], [7.235, 7.438, 6.202], [9.302, 1.322, 1.144], [8.159, 8.757, 8.674], [1.212, 1.273, 3.507]], "Y": [[0.517, 0.296, 6.39], [4.636, 5.363, 5.141], [0.661, 7.599, 4.068], [7.279, 2.646, 3.853], [6.456, 5.224, 8.281]]}}, "structure_relaxed_by_dft": {"cubic_cell_side_angstrom": 10.071, "positions_angstrom": {"Al": [[1.116, 4.032, 4.852], [3.809, 2.507, 4.477], [2.241, 3.868, 0.419], [1.756, 3.194, 7.885], [1.535, 0.57, 9.757], [5.508, 2.336, 7.17], [9.397, 7.047, 1.028], [8.517, 5.51, 4.176], [2.961, 6.204, 8.541], [5.823, 0.215, 5.403], [7.88, 1.174, 7.813], [6.444, 0.008, 2.24], [5.762, 0.981, 9.522]], "O": [[6.0, 6.043, 1.355], [4.44, 1.421, 5.865], [8.34, 4.012, 5.369], [2.262, 1.906, 6.776], [4.564, 6.129, 9.325], [0.668, 4.045, 6.657], [3.329, 6.648, 6.918], [6.192, 6.216, 6.398], [1.216, 8.233, 6.172], [9.245, 2.145, 7.213], [8.898, 9.682, 7.539], [7.6, 7.479, 7.84], [2.786, 1.482, 3.53], [2.857, 3.974, 4.862], [1.908, 2.339, 9.532], [8.871, 2.81, 0.671], [3.616, 9.304, 6.329], [2.334, 9.528, 0.754], [8.521, 4.203, 2.782], [4.483, 1.107, 8.257], [5.458, 0.778, 1.068], [3.711, 4.531, 1.128], [0.704, 9.937, 4.198], [8.463, 6.922, 2.563], [3.543, 7.194, 1.469], [9.822, 0.578, 9.858], [8.406, 4.567, 7.941], [5.313, 3.385, 4.17], [2.96, 7.299, 4.521], [0.48, 2.412, 4.444], [6.989, 9.913, 8.909], [8.542, 7.023, 5.297], [6.641, 2.302, 8.653], [6.488, 8.758, 5.761], [1.959, 7.257, 9.455], [6.856, 1.392, 6.316], [9.068, 5.458, 0.451], [2.045, 10.058, 8.139], [6.138, 0.737, 3.801], [2.294, 4.599, 8.789], [0.604, 1.356, 2.004], [0.295, 5.455, 4.253], [6.602, 5.924, 3.86], [6.299, 8.379, 2.477], [5.087, 3.997, 7.071], [0.939, 4.131, 1.527], [8.731, 8.21, 10.033], [0.889, 7.544, 1.748], [8.088, 0.75, 2.049]], "Si": [[9.099, 3.746, 6.807], [2.218, 7.936, 0.822], [6.791, 6.879, 2.557], [4.434, 5.958, 0.886], [9.394, 4.185, 1.371], [2.792, 7.889, 6.019], [3.295, 0.629, 7.21], [7.249, 7.421, 6.196], [9.297, 1.307, 1.126], [8.146, 8.756, 8.677], [1.193, 1.266, 3.506]], "Y": [[0.522, 0.298, 6.393], [4.655, 5.345, 5.142], [0.707, 7.597, 4.063], [7.284, 2.646, 3.866], [6.461, 5.237, 8.314]]}}, "run_times": ["a learned potential's quench at 7 K/ps in LAMMPS, 4 melts to a run, 4 runs (396 to 399 atoms): 3,021 to 3,450 s each on 4 vCPUs (AMD EPYC, Intel Xeon).", "a learned potential's quench of 6 small cells in LAMMPS (81 atoms): 193 s on 4 vCPUs (AMD EPYC).", "r²SCAN relaxation, 6 runs (78 to 81 atoms): 30 to 88 s each on 16 vCPUs (Intel Xeon).", "r²SCAN single point, 6 runs (78 to 81 atoms): 8 to 12 s each on 16 vCPUs (AMD EPYC, Intel Xeon).", "HSE06 single point, 6 runs (78 to 81 atoms): 14 to 27 s each on 16 vCPUs (AMD EPYC, Intel Xeon)."]}